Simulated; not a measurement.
{"material": "Pnma BaCO₃(101) on R-3 CaPdF₆(01-12)", "family": "junctions of semiconductors and insulators", "design": {"substrate": "CaPdF6", "film": "BaCO3", "fit": 1}, "method": "One abrupt interface between two stoichiometric slabs in vacuum, at 0 K, with the film strained to the substrate. Each crystal was relaxed beforehand in r²SCAN+rVV10 in VASP. The learned potential PET-MAD ranked its faces and endings, and with D3 chose the arrangement, and but for a ferromagnet set the film's thinning and inner displacements and each slab's far face, which DFT holds as they are. r²SCAN+rVV10 in our DFT code (PAW, 480 eV, dipole correction) relaxed up to 6 Å on each side of the interface, and the same atoms of each slab alone, for up to three pairs of endings. The values are those of the pair with the highest work of separation less what its two cuts cost in the potential. Band edges are those of the unstrained bulk crystals in HSE06, plus any spin–orbit shift from r²SCAN in VASP, lined up by the atoms' potentials in each slab's middle, and followed to the interface along any field there.", "check_against_measurements": {"summary": "The valence offsets were compared with published measurements on 103 pairs, whatever face was measured, and the conduction offsets on 40, many of them derived from measured gaps. They were 0.91 and 0.93 eV off (root mean square). Half of the valence offsets were within 0.38 eV, but 19 missed by over 1 eV, and the worst by 3.9 eV. Sorted afterwards, those with a face that is said to be made neutral by a partly filled plane, or with a warning of a field, did no better than predicting no change, and those with a gap of over 6 eV were about 1.2 eV off. The work and the dipole are unchecked. About a fifth of the library was added after this comparison: most of its magnets, ordered alloys and semimetals, every crystal of over 24 atoms, and those with Pr, Nd or a noble gas.", "properties": {"valence offset": {"bar": "missed, with a mean error in a change of 0.92 eV, against a bar of 0.35 and 1.76 for predicting no change", "least_change_taken_as_resolved": "0.95 eV"}, "conduction offset": {"bar": "missed, with a mean error in a change of 0.70 eV, against a bar of 0.35 and 1.42 for predicting no change", "least_change_taken_as_resolved": "0.95 eV"}}}, "known_limit": "Our DFT code often warns that a k-mesh, which is shifted off Γ, lacks the crystal's symmetry. For 107 bulk crystals with that warning, the HSE06 gaps were within 0.1 eV of VASP's. Its effect on the slabs is untested.", "warnings": ["Nothing tests whether the two crystals would react, or whether this interface could be grown. Other faces, endings or oxygen contents can give very different values."], "substrate": {"formula": "CaPdF6", "space_group": "R-3", "lattice_lengths_A": [5.058, 5.058, 14.7], "face": "(01-12)", "cells_in_the_ending": 1, "outer_planes_before_relaxing": "F, F₂ at 1.0 Å, CaPd at 1.7 Å, F₂ at 2.3 Å", "hse06_gap_eV": 4.43, "spin_orbit_coupling_included": true, "bare_ionisation_energy_eV": 10.47, "bare_electron_affinity_eV": 6.03}, "film": {"formula": "BaCO3", "space_group": "Pnma", "lattice_lengths_A": [6.271, 5.323, 8.919], "face": "(101)", "cells_in_the_ending": 1, "outer_planes_before_relaxing": "O₂, BaC at 0.3 Å, O₃ at 0.9 Å, BaC at 1.2 Å", "hse06_gap_eV": 6.26, "spin_orbit_coupling_included": true, "bare_ionisation_energy_eV": 6.33, "bare_electron_affinity_eV": 0.06}, "fit": "1 cell of BaCO₃(101) on 2 of CaPdF₆(01-12), with [010] along [2-1-10], in 57.7 Å² and 160 atoms; the film is strained by +4.6% and −5.0% in the plane and +0.8% along its normal", "values": {"valence_offset_eV": 2.25, "conduction_offset_eV": 4.08, "work_of_separation_J_per_m2": 0.88, "shortest_distance_across_A": 2.3, "interface_dipole_eV": -1.89, "alignment": "staggered (type II), with the lower conduction edge in CaPdF₆ and the higher valence edge in BaCO₃"}, "standard_errors": {}, "definitions": {"valence_offset_eV": "The film's valence edge less the substrate's.", "conduction_offset_eV": "The film's conduction edge less the substrate's.", "work_of_separation_J_per_m2": "The energy to part the interface into two relaxed slabs, with the film still strained.", "shortest_distance_across_A": "The shortest distance between an atom of the substrate and one of the film.", "interface_dipole_eV": "How far joining raises the film's levels against the substrate's, from where a common vacuum level puts them."}, "search": ["the learned potential PET-MAD, with D3's dispersion, relaxed 32 placings, and has a work of separation of 1.02 J/m² for this one", "CaPdF₆ ends, before relaxing and in one cell of its face, in F, F₂ at 1.0 Å, CaPd at 1.7 Å, F₂ at 2.3 Å", "BaCO₃ ends, before relaxing and in one cell of its face, in O₂, BaC at 0.3 Å, O₃ at 0.9 Å, BaC at 1.2 Å"], "other_endings": [], "bonding": "shortest distance across 2.30 Å (O–Ca, the film's atom first); contacts within 1.17 times their covalent radii and 0.7 Å of both atoms' shortest: O–Ca 3.5 per nm² at 2.30–2.31 Å, Ba–F 10.4 per nm² at 2.74–3.08 Å", "structure": {"cell_A": [[5.058, 0.0, 0.0], [0.0, 11.409, 0.0], [0.0, 0.0, 51.84]], "symbols": "F F F Ca Pd F F F F F F Ca Pd F F F F F F Ca Pd F F F F F F Ca Pd F F F F F F Ca Pd F F F F F F Ca Pd F F F F F F Ca Pd F F F F F F Ca Pd F F F F F F Ca Pd F F F F F F Ca Pd F F F O O Ba C O O O Ba C O O C Ba O O O C Ba O O O O Ba C O O O Ba C O O C Ba O O O C Ba O O O O Ba C O O O Ba C O O C Ba O O O C Ba O O O O Ba C O O O Ba C O O C Ba O O O C Ba O O", "substrate_atoms": 80, "positions_from_the_learned_potential_A": [[3.43, 5.68, 6.53], [1.04, 0.58, 7.55], [1.86, 3.66, 7.52], [0.09, 2.44, 8.29], [2.58, 5.33, 8.16], [3.28, 1.29, 8.81], [4.11, 4.36, 8.77], [1.73, 4.96, 9.88], [0.89, 2.14, 10.32], [3.53, 2.76, 11.31], [4.37, 0.16, 11.36], [2.53, 4.68, 11.99], [0.0, 1.83, 11.99], [0.69, 3.51, 12.6], [1.54, 0.91, 12.65], [4.2, 1.52, 13.67], [3.38, 4.38, 14.07], [0.99, 4.99, 15.09], [1.84, 2.39, 15.14], [0.0, 1.22, 15.75], [2.53, 4.07, 15.75], [3.22, 0.04, 16.36], [4.07, 3.15, 16.41], [1.67, 3.76, 17.43], [0.86, 0.92, 17.83], [3.51, 1.53, 18.85], [4.37, 4.64, 18.9], [2.51, 3.46, 19.42], [0.01, 0.6, 19.52], [0.72, 2.28, 20.11], [1.54, 5.38, 20.19], [4.28, 0.26, 21.26], [3.41, 3.15, 21.45], [0.95, 3.78, 22.5], [1.76, 1.15, 22.46], [0.07, 11.37, 23.39], [2.48, 2.8, 23.07], [3.28, 4.41, 23.79], [4.02, 1.87, 23.75], [1.61, 2.46, 24.74], [3.43, 11.38, 6.53], [1.04, 6.28, 7.55], [1.86, 9.36, 7.52], [0.09, 8.15, 8.29], [2.58, 11.03, 8.16], [3.28, 6.99, 8.81], [4.11, 10.07, 8.77], [1.73, 10.66, 9.88], [0.89, 7.84, 10.32], [3.53, 8.47, 11.31], [4.37, 5.86, 11.36], [2.53, 10.39, 11.99], [0.0, 7.53, 11.99], [0.69, 9.21, 12.6], [1.54, 6.61, 12.65], [4.2, 7.22, 13.67], [3.38, 10.08, 14.07], [0.99, 10.7, 15.09], [1.84, 8.1, 15.14], [0.0, 6.92, 15.75], [2.53, 9.78, 15.75], [3.22, 5.75, 16.36], [4.07, 8.86, 16.41], [1.67, 9.47, 17.43], [0.86, 6.62, 17.83], [3.51, 7.23, 18.85], [4.37, 10.34, 18.9], [2.54, 9.16, 19.49], [0.0, 6.31, 19.51], [0.71, 7.98, 20.16], [1.55, 11.07, 20.16], [4.19, 6.03, 21.2], [3.32, 8.83, 21.67], [0.96, 9.38, 22.82], [1.97, 6.82, 22.89], [0.04, 5.74, 23.19], [2.57, 8.56, 23.41], [3.18, 10.29, 23.96], [4.2, 7.69, 24.04], [1.86, 8.35, 25.19], [0.34, 1.69, 45.31], [3.15, 1.69, 45.3], [1.75, 4.12, 45.01], [4.27, 2.22, 45.03], [0.64, 6.55, 44.54], [2.86, 6.6, 44.62], [4.27, 3.4, 44.44], [1.74, 11.1, 44.26], [1.74, 7.17, 44.37], [1.74, 8.38, 43.86], [4.27, 10.57, 43.31], [4.27, 0.19, 42.54], [4.26, 7.81, 42.67], [1.73, 4.17, 42.38], [0.32, 0.73, 42.18], [3.16, 0.72, 42.17], [1.73, 5.27, 41.69], [4.26, 3.36, 41.67], [0.62, 5.77, 41.31], [2.84, 5.8, 41.34], [0.33, 9.17, 40.36], [3.14, 9.17, 40.37], [1.73, 0.15, 39.92], [4.26, 9.63, 39.93], [0.61, 2.82, 39.44], [2.85, 2.82, 39.45], [4.26, 10.6, 39.09], [1.73, 7.11, 39.1], [1.73, 3.3, 39.04], [1.73, 4.26, 38.17], [4.26, 6.77, 38.23], [4.26, 7.73, 37.36], [4.26, 3.93, 37.3], [1.73, 0.43, 37.31], [0.32, 8.21, 36.96], [3.15, 8.21, 36.95], [1.73, 1.41, 36.47], [4.26, 10.89, 36.47], [0.61, 1.87, 36.04], [2.86, 1.87, 36.04], [0.33, 5.39, 35.19], [3.14, 5.39, 35.19], [1.73, 7.78, 34.75], [4.26, 5.86, 34.76], [0.61, 10.45, 34.27], [2.85, 10.46, 34.27], [4.26, 6.83, 33.92], [1.73, 3.34, 33.93], [1.73, 10.94, 33.86], [1.73, 0.49, 33.0], [4.26, 2.99, 33.06], [4.26, 3.95, 32.19], [4.26, 0.16, 32.13], [1.73, 8.06, 32.13], [0.32, 4.44, 31.78], [3.15, 4.44, 31.78], [1.73, 9.04, 31.29], [4.26, 7.12, 31.3], [0.62, 9.51, 30.87], [2.85, 9.53, 30.89], [0.23, 1.35, 29.76], [3.08, 1.51, 30.04], [1.68, 3.93, 29.55], [4.17, 1.96, 29.54], [0.56, 6.52, 28.96], [2.77, 6.57, 29.23], [4.18, 3.07, 28.87], [1.74, 10.81, 28.57], [1.7, 7.09, 28.75], [1.75, 8.16, 28.03], [4.3, 10.25, 27.46], [4.24, 11.3, 26.69], [4.27, 7.64, 26.78], [1.45, 3.99, 26.96], [0.09, 0.07, 25.8], [3.31, 0.74, 26.88], [1.6, 5.05, 26.21], [4.11, 3.13, 26.13], [0.61, 5.43, 25.48], [2.72, 5.64, 26.22]], "relaxed_positions_A": [[3.43, 5.68, 6.53], [1.04, 0.58, 7.55], [1.86, 3.66, 7.52], [0.09, 2.44, 8.29], [2.58, 5.33, 8.16], [3.28, 1.29, 8.81], [4.11, 4.36, 8.77], [1.73, 4.96, 9.88], [0.89, 2.14, 10.32], [3.53, 2.76, 11.31], [4.37, 0.16, 11.36], [2.53, 4.68, 11.99], [0.0, 1.83, 11.99], [0.69, 3.51, 12.6], [1.54, 0.91, 12.65], [4.2, 1.52, 13.67], [3.38, 4.38, 14.07], [0.99, 4.99, 15.09], [1.84, 2.39, 15.14], [0.0, 1.22, 15.75], [2.53, 4.07, 15.75], [3.22, 0.04, 16.36], [4.07, 3.15, 16.41], [1.67, 3.76, 17.43], [0.86, 0.92, 17.83], [3.51, 1.53, 18.85], [4.37, 4.64, 18.9], [2.51, 3.46, 19.44], [0.01, 0.6, 19.52], [0.7, 2.29, 20.1], [1.55, 5.4, 20.16], [4.29, 0.27, 21.25], [3.41, 3.15, 21.45], [0.95, 3.84, 22.47], [1.71, 1.19, 22.42], [0.12, 11.4, 23.48], [2.45, 2.81, 23.06], [3.26, 4.41, 23.77], [3.97, 1.86, 23.75], [1.56, 2.48, 24.71], [3.43, 11.38, 6.53], [1.04, 6.28, 7.55], [1.86, 9.36, 7.52], [0.09, 8.15, 8.29], [2.58, 11.03, 8.16], [3.28, 6.99, 8.81], [4.11, 10.07, 8.77], [1.73, 10.66, 9.88], [0.89, 7.84, 10.32], [3.53, 8.47, 11.31], [4.37, 5.86, 11.36], [2.53, 10.39, 11.99], [0.0, 7.53, 11.99], [0.69, 9.21, 12.6], [1.54, 6.61, 12.65], [4.2, 7.22, 13.67], [3.38, 10.08, 14.07], [0.99, 10.7, 15.09], [1.84, 8.1, 15.14], [0.0, 6.92, 15.75], [2.53, 9.78, 15.75], [3.22, 5.75, 16.36], [4.07, 8.86, 16.41], [1.67, 9.47, 17.43], [0.86, 6.62, 17.83], [3.51, 7.23, 18.85], [4.37, 10.34, 18.9], [2.55, 9.16, 19.52], [0.0, 6.31, 19.51], [0.7, 7.98, 20.13], [1.56, 11.08, 20.14], [4.22, 6.02, 21.2], [3.32, 8.83, 21.65], [0.96, 9.42, 22.77], [1.93, 6.87, 22.88], [0.01, 5.76, 23.27], [2.56, 8.6, 23.4], [3.18, 10.33, 23.92], [4.17, 7.74, 24.05], [1.84, 8.42, 25.16], [0.32, 1.68, 45.31], [3.14, 1.68, 45.3], [1.73, 4.11, 45.01], [4.26, 2.21, 45.03], [0.62, 6.54, 44.54], [2.84, 6.59, 44.62], [4.26, 3.39, 44.44], [1.72, 11.09, 44.26], [1.73, 7.16, 44.36], [1.72, 8.37, 43.86], [4.25, 10.56, 43.31], [4.25, 0.18, 42.53], [4.25, 7.8, 42.66], [1.72, 4.16, 42.38], [0.3, 0.72, 42.18], [3.14, 0.71, 42.17], [1.71, 5.26, 41.69], [4.25, 3.35, 41.66], [0.6, 5.76, 41.31], [2.83, 5.79, 41.34], [0.31, 9.16, 40.36], [3.12, 9.16, 40.36], [1.72, 0.14, 39.92], [4.24, 9.62, 39.93], [0.6, 2.81, 39.44], [2.83, 2.81, 39.44], [4.24, 10.59, 39.09], [1.72, 7.1, 39.1], [1.72, 3.29, 39.04], [1.71, 4.25, 38.17], [4.24, 6.76, 38.23], [4.25, 7.72, 37.36], [4.24, 3.92, 37.3], [1.72, 0.42, 37.31], [0.31, 8.2, 36.95], [3.13, 8.2, 36.95], [1.72, 1.4, 36.46], [4.25, 10.88, 36.47], [0.59, 1.86, 36.04], [2.84, 1.86, 36.04], [0.31, 5.38, 35.19], [3.12, 5.38, 35.19], [1.72, 7.77, 34.75], [4.24, 5.85, 34.76], [0.6, 10.44, 34.27], [2.83, 10.45, 34.27], [4.24, 6.82, 33.91], [1.72, 3.33, 33.93], [1.72, 10.93, 33.86], [1.71, 0.48, 33.0], [4.24, 2.98, 33.06], [4.25, 3.94, 32.19], [4.24, 0.15, 32.12], [1.72, 8.05, 32.13], [0.31, 4.43, 31.78], [3.13, 4.43, 31.78], [1.72, 9.03, 31.29], [4.25, 7.11, 31.3], [0.6, 9.5, 30.87], [2.83, 9.51, 30.87], [0.23, 1.36, 29.74], [3.07, 1.48, 29.97], [1.67, 3.9, 29.57], [4.17, 1.95, 29.5], [0.59, 6.51, 29.0], [2.82, 6.53, 29.11], [4.17, 3.06, 28.84], [1.73, 10.79, 28.59], [1.72, 7.06, 28.72], [1.74, 8.14, 28.0], [4.28, 10.25, 27.42], [4.21, 11.31, 26.66], [4.27, 7.62, 26.87], [1.48, 4.02, 26.93], [0.07, 0.13, 25.79], [3.26, 0.73, 26.85], [1.62, 5.06, 26.17], [4.12, 3.14, 26.17], [0.59, 5.45, 25.47], [2.74, 5.63, 26.1]], "largest_force_eV_per_A": 0.053}, "run_times": ["structure search with the learned potential PET-MAD and D3 (160 atoms): 500 s on 16 vCPUs (AMD EPYC).", "r²SCAN+rVV10 potentials and edges of a bulk crystal in our DFT code, 2 runs (8 to 20 atoms): 6 to 11 s each on 16 vCPUs (AMD EPYC, Intel Xeon).", "HSE06 band edges of a bulk crystal in our DFT code, 2 runs (8 to 20 atoms): 8 to 24 s each on 16 vCPUs (AMD EPYC).", "r²SCAN+rVV10 relaxation of a slab in our DFT code, 3 runs (80 to 160 atoms): 69 to 661 s each on 16 vCPUs (AMD EPYC).", "r²SCAN+rVV10 single point of a slab in our DFT code, 3 runs (80 to 160 atoms): 33 to 138 s each on 16 vCPUs (AMD EPYC, Intel Xeon)."]}